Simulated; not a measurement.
{"material": "amorphous Si₆₁Mg₃₉ oxide", "family": "silicate, aluminate and oxynitride glasses", "design": {"Al": 0, "Mg": 39, "Sr": 0, "La": 0, "Y": 0, "Sc": 0, "Ta": 0, "Ti": 0, "nitrogen": 0}, "nominal_atomic_percent": {"Si": 23.37, "Mg": 14.94, "O": 61.69}, "method": "One small cell of this glass, which a learned potential quenched from the melt. r²SCAN in the DFT code relaxed the atoms without spin, in a cell whose volume the potential had set, and HSE06 was run on the result. A gap lies between a cell's highest filled and lowest empty levels at Γ, so tail and defect states count. The formation energy is from the elements' crystals and O₂ and N₂ molecules, with no correction. The quench is many orders of magnitude faster than any real melt's, and the glass has no hydrogen or pores, so a deposited film may be denser or lighter. This composition may crystallise or unmix when it is really melted.", "check_against_measurements": "None of these values has been checked against measurements.", "atoms_in_the_cell": {"Mg": 12, "O": 48, "Si": 18}, "shows_crystalline_order": false, "formation_energy_ev_per_atom": -2.931, "r2scan_gap_ev": 4.756, "hse06_gap_ev": 5.865, "relaxation": {"converged": true, "steps": 9, "energy_change_ev": -0.128, "largest_force_left_ev_per_angstrom": 0.025}, "structure_from_the_learned_potential": {"cubic_cell_side_angstrom": 10.108, "positions_angstrom": {"Mg": [[1.935, 7.538, 3.57], [5.793, 7.903, 4.516], [1.322, 2.403, 6.221], [4.024, 0.026, 5.002], [0.956, 8.904, 0.464], [4.077, 2.112, 1.992], [8.813, 8.393, 3.372], [3.741, 4.075, 9.689], [6.493, 3.481, 9.189], [9.818, 4.024, 8.194], [6.57, 5.602, 7.036], [2.215, 9.383, 7.453]], "O": [[5.482, 8.021, 9.605], [7.586, 4.655, 5.188], [7.152, 3.652, 7.37], [6.578, 4.788, 2.873], [3.956, 4.268, 3.037], [3.213, 8.433, 6.004], [5.977, 9.747, 5.261], [4.988, 6.18, 1.341], [4.635, 2.808, 8.492], [9.165, 5.248, 3.198], [7.413, 6.697, 0.691], [5.252, 3.647, 0.878], [3.748, 1.089, 6.577], [6.825, 9.891, 0.799], [7.71, 10.07, 3.371], [0.183, 3.438, 1.606], [3.295, 0.716, 3.224], [1.366, 2.919, 8.31], [2.089, 3.552, 4.841], [5.862, 1.601, 2.543], [8.241, 6.526, 7.215], [4.227, 9.85, 0.974], [8.426, 1.637, 1.647], [9.441, 8.311, 1.578], [5.225, 6.622, 5.923], [5.889, 5.457, 8.991], [5.308, 0.326, 8.735], [9.272, 7.886, 9.255], [7.461, 7.068, 3.934], [0.534, 5.952, 8.116], [2.106, 8.697, 1.994], [2.721, 0.762, 8.818], [2.757, 2.593, 0.549], [0.238, 8.283, 6.956], [4.243, 8.431, 3.417], [0.446, 1.287, 0.112], [3.024, 6.191, 7.387], [8.641, 3.198, 9.627], [7.445, 1.967, 5.237], [1.055, 0.411, 6.127], [1.565, 5.413, 2.832], [9.922, 5.895, 0.787], [1.941, 8.059, 9.007], [2.536, 5.514, 9.857], [9.554, 3.207, 6.389], [8.597, 9.737, 5.694], [2.912, 6.143, 4.734], [0.382, 8.492, 4.358]], "Si": [[3.489, 9.441, 2.389], [9.42, 2.408, 0.678], [7.116, 0.816, 2.053], [5.211, 4.732, 2.06], [5.918, 6.567, 0.042], [3.634, 6.865, 6.071], [2.069, 6.459, 8.697], [7.983, 3.291, 6.049], [8.926, 7.179, 0.579], [7.687, 5.471, 3.799], [7.352, 0.385, 4.961], [2.622, 4.697, 3.935], [9.532, 7.159, 7.803], [0.066, 9.334, 5.706], [1.817, 1.959, 9.536], [4.183, 1.338, 8.08], [0.172, 4.969, 2.068], [5.469, 9.556, 10.076]]}}, "structure_relaxed_by_dft": {"cubic_cell_side_angstrom": 10.108, "positions_angstrom": {"Mg": [[2.111, 7.854, 3.907], [5.823, 7.97, 4.463], [1.198, 2.463, 6.256], [4.126, 0.17, 4.901], [1.026, 8.766, 0.439], [4.041, 2.161, 1.973], [8.875, 8.428, 3.365], [3.766, 4.107, 9.676], [6.5, 3.462, 9.17], [9.768, 4.148, 8.153], [6.535, 5.582, 7.065], [2.378, 9.492, 7.377]], "O": [[5.383, 7.954, 9.591], [7.571, 4.766, 5.234], [6.986, 3.6, 7.294], [6.631, 4.753, 2.884], [4.007, 4.207, 3.064], [3.07, 8.348, 5.832], [6.016, 9.808, 5.189], [5.035, 6.15, 1.392], [4.613, 2.798, 8.48], [9.202, 5.28, 3.253], [7.42, 6.683, 0.609], [5.268, 3.605, 0.894], [3.814, 0.839, 6.675], [6.736, 9.673, 0.924], [7.8, 0.015, 3.347], [0.012, 3.346, 1.659], [3.232, 0.768, 3.185], [1.348, 3.003, 8.287], [2.146, 3.508, 4.894], [5.791, 1.486, 2.558], [8.337, 6.169, 7.531], [4.144, 9.853, 0.939], [8.237, 1.582, 1.373], [9.471, 8.246, 1.591], [5.26, 6.691, 5.875], [5.811, 5.412, 9.004], [5.353, 0.337, 8.834], [9.404, 7.833, 9.305], [7.485, 7.111, 3.903], [0.691, 5.966, 8.114], [2.093, 8.682, 2.06], [2.717, 0.823, 8.865], [2.7, 2.69, 0.544], [0.042, 8.199, 6.898], [4.248, 8.546, 3.433], [0.404, 1.35, 0.032], [3.161, 6.172, 7.369], [8.61, 3.278, 9.548], [7.418, 2.068, 5.11], [1.015, 0.428, 6.298], [1.595, 5.18, 2.766], [9.907, 5.803, 0.805], [2.05, 8.12, 8.895], [2.687, 5.644, 9.869], [9.472, 3.253, 6.387], [8.573, 9.889, 5.744], [2.936, 6.1, 4.674], [0.376, 8.665, 4.406]], "Si": [[3.454, 9.491, 2.369], [9.336, 2.408, 0.583], [7.052, 0.736, 2.031], [5.25, 4.69, 2.081], [5.895, 6.529, 0.047], [3.657, 6.835, 6.005], [2.206, 6.508, 8.662], [7.91, 3.336, 6.022], [8.953, 7.116, 0.594], [7.709, 5.509, 3.808], [7.375, 0.475, 4.909], [2.633, 4.632, 3.921], [9.585, 7.059, 7.867], [0.005, 9.394, 5.8], [1.786, 2.037, 9.512], [4.206, 1.302, 8.149], [0.154, 4.879, 2.098], [5.414, 9.475, 0.01]]}}, "run_times": ["a learned potential's quench at 7 K/ps in LAMMPS, 4 melts to a run, 4 runs (399 to 402 atoms): 3,053 to 4,544 s each on 4 vCPUs (AMD EPYC).", "a learned potential's quench of 6 small cells in LAMMPS (81 atoms): 184 s on 4 vCPUs (AMD EPYC).", "r²SCAN relaxation, 6 runs (78 to 81 atoms): 29 to 46 s each on 16 vCPUs (Intel Xeon).", "r²SCAN single point, 6 runs (78 to 81 atoms): 7 to 11 s each on 16 vCPUs (Intel Xeon).", "HSE06 single point, 6 runs (78 to 81 atoms): 17 to 38 s each on 16 vCPUs (Intel Xeon)."]}